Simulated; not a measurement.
{"formula": "CrRh4Zn3", "space_group": "P4/mmm", "property": "magnetic ground state among collinear orders", "method": {"name": "r²SCAN", "program": "dft", "known_error": "On metals of V to Ni other than oxides and halides in our tests, it told rightly whether a magnet has a net moment or is an antiferromagnet in 82 of 96, made strong magnets' net moments 14% too large on average, and gave moments to 13 of 22 that have no magnetic order. Its competing phases and elements may have used any of our builds. Put on one zero, their energies agreed within 0.13 meV per atom in nine of ten, but about one magnetic run in fifty ended in another state."}, "notes": ["The moments are spins alone, and a site's is that within a sphere whose radius is about 0.4 of its atom's shortest bond.", "Plain r²SCAN's moments in the antiferromagnetic metals that we tested were about right where the measured ones are large, but 1 to 2 μB too high where those are about 2 μB or less. Plain r²SCAN also gives moments, small or large, to many metals that have no magnetic order."], "caution": "Some of these results are doubtful; see the notes after them.", "structure": {"cell": {"a": 4.215, "c": 5.998}, "sites": [["Cr", "1a", 0, 0, 0], ["Rh", "4i", 0, 0.5, 0.2488], ["Zn", "1b", 0, 0, 0.5], ["Zn", "1c", 0.5, 0.5, 0], ["Zn", "1d", 0.5, 0.5, 0.5]], "relaxed_in": "r²SCAN", "starting_structure": "a guess, made by putting other elements into another crystal's structure, and relaxing or resizing it with learned potentials"}, "values": {"magnetic_order": "antiferromagnetic", "kind_of_order_is_decided_in_this_method": true, "net_moment_μB_per_formula_unit": 0.0, "site_moments_μB": {"Cr": [2.56, -2.56]}, "list_of_orders": [{"order": "the ground state's order (spins opposed in all of the Cr–Cr pairs at 4.21 Å, none at 5.96 Å and all at 6.00 Å)", "energy_meV_per_magnetic_atom": -28}, {"order": "spins opposed in all of the Cr–Cr pairs at 4.21 Å, none at 5.96 Å and none at 6.00 Å", "energy_meV_per_magnetic_atom": -10.8}, {"order": "spins opposed in half of the Cr–Cr pairs at 4.21 Å, all at 5.96 Å and none at 6.00 Å", "energy_meV_per_magnetic_atom": -2.7}, {"order": "spins opposed in none of the Cr–Cr pairs at 4.21 Å, none at 5.96 Å and all at 6.00 Å", "energy_meV_per_magnetic_atom": -1.9}, {"order": "parallel spins", "energy_meV_per_magnetic_atom": 0}]}, "ground_state": {"method": "r²SCAN", "program": "dft", "energy_above_hull_meV_per_atom": 0}, "notes_on_the_results": {"notes": ["By their coarse meshes of k-points, the list's energies can be several meV off.", "Spins are opposed in all of the Cr–Cr pairs at 4.21 Å and in none at 5.96 Å. The spins form alternating (111) layers, 2.7 Å apart.", "This is the lowest state found from seven collinear starts. The list's distances and energies, per Cr, are from rougher runs with fewer k-points, on the structure relaxed from parallel spins. With the two compared states relaxed and with the full k-points, this state lies 30 meV per Cr below parallel spins. The list leaves out further states, from +6.9 up."]}}